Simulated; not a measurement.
{"series": "Core-level shifts of Au in α-Al₂O₃", "what_changes": "its site, its partner and the charge", "about": "These values are gathered from the members' own records, and the series may have further members that aren't given here. A pair of members is compared in the methods that have both. The methods disagree on it if two put it in opposite orders, each by more than any stated margin, and it's otherwise too close to tell if one is within that margin. Signs are counted likewise. A percentage is null where the mean size is within the margin. Agreement between methods doesn't show that they're right.", "quantities": [{"quantity": "its Au 4f shift, against the line of Au_Al(-2) in the same crystal, in eV", "methods_and_checks": ["Each is a ΔSCF shift in VASP, with a whole core hole, on r²SCAN's structure in a cell of 190 sites, and is positive for a higher binding energy. A small v is a vacancy. This method missed its lab check: r²SCAN's shifts of hosts' atoms were a mean 56% off those measured for the same bonds at surfaces, at interfaces and in films, mostly too large at charged defects and too small at neutral ones, and its shifts of guests were 89% off. That of Si–H in silicon had the wrong sign, and no metal's line was checked. Au's PAW file holds its 5s and 5p shells frozen. It wasn't tested, but in our tests on gas molecules such files made W's and Pt's 4f shifts 31 and 4% larger than all-electron ΔSCF's in PySCF."], "members": [{"member": "Au_Al(+2)", "note": "The Au has 6 O at 1.98 to 2.00 Å. With the hole the far atoms feel only part of the charge that they do of a hole in the perfect crystal (72% in PBEsol). So some charge may have fallen towards that hole, or another final state may lie close by, and this shift is less sure.", "r²SCAN": 7.97, "HSE06": 8.65, "PBEsol": 7.43}, {"member": "Au_i(+1)", "note": "The Au has 4 O at 2.03 to 2.61 Å.", "r²SCAN": 1.31, "HSE06": 1.3, "PBEsol": 1.29}], "agreement": {"margin": 0.1, "all methods": {"on_each_member's_sign": {"agree": 2, "disagree": 0}, "on_each_pair's_order": {"agree": 1, "disagree": 0}}, "HSE06 against r²SCAN": {"on_each_member's_sign": {"agree": 2, "disagree": 0}, "on_each_pair's_order": {"agree": 1, "disagree": 0}, "mean_difference": 0.335, "mean_absolute_difference_as_percent_of_the_mean_size": 7.4, "mean_absolute_difference_in_changes_between_members_as_percent_of_their_mean_size": 10.4}, "PBEsol against r²SCAN": {"on_each_member's_sign": {"agree": 2, "disagree": 0}, "on_each_pair's_order": {"agree": 1, "disagree": 0}, "mean_difference": -0.28, "mean_absolute_difference_as_percent_of_the_mean_size": 6.0, "mean_absolute_difference_in_changes_between_members_as_percent_of_their_mean_size": 7.8}}}]}